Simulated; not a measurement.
{"formula": "InAsO4", "space_group": "Pnma", "property": "elastic stiffness", "method": {"name": "r²SCAN, from the stresses under strains of about 1% with the atoms relaxed, at 0 K", "program": "dft", "known_error": "In our tests of r²SCAN on semiconductors and insulators without moments, the bulk modulus was typically 6% from the measured one (167 crystals), and the shear modulus 4%, mostly too high (57)."}, "notes": ["The constants are the independent ones, in Voigt's notation, with x along a and y in the plane of a and b.", "The first three moduli are a polycrystal's, as Hill's means of Reuss's and Voigt's bounds, and they give the sound speeds and the Debye temperature. The hydrostatic bulk modulus is a single crystal's, in the limit of zero pressure. The minimum conductivity is Cahill's estimate of what vibrations alone would carry in the same solid fully disordered, at high temperature, and isn't the crystal's.", "An elastically stable crystal can still have unstable vibrations.", "The remaining notes are on the crystal's structure and ground state.", "The gap in r²SCAN is typically 20 to 30% too narrow, by our tests."], "structure": {"cell": {"a": 9.323, "b": 6.962, "c": 4.95}, "sites": [["In", "4a", 0, 0, 0], ["As", "4c", 0.1797, 0.25, 0.4796], ["O", "4c", 0.1193, 0.25, 0.8051], ["O", "4c", 0.3628, 0.25, 0.44], ["O", "8d", 0.1269, 0.0441, 0.3382]], "relaxed_in": "r²SCAN", "starting_structure": "a guess, made by putting other elements into another crystal's structure, and relaxing or resizing it with learned potentials"}, "values": {"bulk_modulus_GPa": 85.3, "shear_modulus_GPa": 44.4, "young_modulus_GPa": 114, "poisson_ratio": 0.28, "elastically_stable": true, "elastic_constants_GPa": {"C11": 192, "C12": 67.5, "C13": 70.9, "C22": 144, "C23": 44.9, "C33": 104, "C44": 53.7, "C55": 33.9, "C66": 56.7}, "density_g_per_cm3": 5.25, "hydrostatic_bulk_modulus_GPa": 80.9, "bulk_modulus_bounds_GPa": [80.9, 89.7], "shear_modulus_bounds_GPa": [42.9, 46.0], "universal_anisotropy_index": 0.47, "bulk_over_shear_modulus": 1.92, "young_moduli_along_x_y_z_GPa": [133, 115, 74.7], "linear_compressibilities_along_x_y_z_per_TPa": [1.14, 4.22, 7.0], "longitudinal_sound_speed_km_per_s": 5.25, "transverse_sound_speed_km_per_s": 2.91, "mean_sound_speed_km_per_s": 3.24, "debye_temperature_K": 407, "minimum_lattice_thermal_conductivity_W_per_m_K": 1.1}, "ground_state": {"method": "r²SCAN", "program": "dft", "energy_above_hull_meV_per_atom": 7, "magnetic_order": "none"}, "notes_on_the_results": {"notes": ["The remaining notes are on the crystal's structure and ground state.", "The crystal lies 7 meV per atom above another structure of this formula, one from our own calculations in space group Pbcn."]}, "run_times": {"this_property": ["r²SCAN relaxation in a fixed cell for the elastic constants, 7 runs (24 atoms, 72 k-points): from 9 s (2 steps) to 21 s (6 steps) on 16 vCPUs (AMD EPYC), summing to 2.0 min."]}}